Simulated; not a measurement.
{"series": "In clusters on Mo(110), with half a layer of O in threefold hollows (2×1)", "what_changes": "the number of atoms", "about": "These values are gathered from the members' own records, and the series may have further members that aren't given here. A pair of members is compared in the methods that have both. The methods disagree on it if two put it in opposite orders, each by more than any stated margin, and it's otherwise too close to tell if one is within that margin. Signs are counted likewise. A percentage is null where the mean size is within the margin. Agreement between methods doesn't show that they're right.", "quantities": [{"quantity": "binding of the last atom, against a lone adatom, in eV", "methods_and_checks": ["Slab DFT in our DFT code, on the lowest flat and heaped clusters that a search with learned potentials and DFT found. Each semilocal method relaxed those, and any hybrid's or VASP's values are single points. A positive binding is a gain. One that breaks or much stretches a bond of the slab counts as reacted, and is used only where no other was found, or where most clusters react. A cluster is heaped if an atom sits on top of others, or stands over 1.2 Å above one and clearly further from the slab, so an upright one counts. Any other is called flat, and can be tilted, puckered or even three-dimensional. Either may be a saddle. This method missed our own marks against measurements. In r²SCAN+rVV10, dimers' binding on metals had a median error of 47% (0.09 eV; always guessing the measured median gives 34%), too strong in 6 of 14, with the right sign in 10 of 11 changes over 0.1 eV. Lone atoms' binding, nearly all on metals, had a median error of 26% (0.53 eV; always guessing the measured median gives 15%), too strong in 21 of 26, with the right sign in 48 of 62 changes over 0.1 eV. Whether the flat cluster of six is the lower gave the observed wetting in 50 of 59 pairs, and wrongly said 'wets' in 9 and 'does not wet' in 0, while guessing that metals alone are wetted gets 50. No nitride, silica or passivated face was among these. The search can miss a form's lowest cluster, and the slab, its mesh or a sheet's cell can be too small. A search of twice the effort from another seed, on 25 random pairs whose surface mostly stays intact, ended over 0.1 eV lower for 8 of 129 structures and as much higher for 1 (by at most 1.2 eV, or 11% of that one's binding against free atoms). It found 6 forms that the first hadn't, and missed 3. With a denser mesh (and a metal one layer thicker) or a wider sheet, the binding per atom of 12 clusters of four against free atoms moved by at most 0.09 eV (2%). Heaped less flat moved by at most 0.11 eV (10% of its mean size), but for one case whose new search missed the lowest heap, by 2.0 eV."], "members": [{"member": "2 atoms", "r²SCAN+rVV10": 0.18, "RPBE": 0.03, "PBEsol": 0.17}, {"member": "3 atoms", "r²SCAN+rVV10": 0.17, "RPBE": -0.01, "PBEsol": 0.14}, {"member": "4 atoms", "r²SCAN+rVV10": 0.02, "RPBE": -0.12, "PBEsol": -0.09}, {"member": "5 atoms", "note": "Its own record lists doubts.", "r²SCAN+rVV10": 0.14, "PBEsol": 0.1}, {"member": "6 atoms", "note": "Its own record lists doubts.", "r²SCAN+rVV10": 0.24, "PBEsol": 0.17}], "agreement": {"margin": 0.05, "all methods": {"on_each_member's_sign": {"agree": 2, "disagree": 0, "too_close_to_tell": 3}, "on_each_pair's_order": {"agree": 5, "disagree": 0, "too_close_to_tell": 5}}, "PBEsol against r²SCAN+rVV10": {"on_each_member's_sign": {"agree": 4, "disagree": 0, "too_close_to_tell": 1}, "on_each_pair's_order": {"agree": 5, "disagree": 0, "too_close_to_tell": 5}, "mean_difference": -0.052, "mean_absolute_difference_as_percent_of_the_mean_size": 34.7, "mean_absolute_difference_in_changes_between_members_as_percent_of_their_mean_size": 50.0}, "RPBE against r²SCAN+rVV10": {"on_each_member's_sign": {"agree": 0, "disagree": 0, "too_close_to_tell": 3}, "on_each_pair's_order": {"agree": 2, "disagree": 0, "too_close_to_tell": 1}, "mean_difference": -0.157, "mean_absolute_difference_as_percent_of_the_mean_size": 127.0, "mean_absolute_difference_in_changes_between_members_as_percent_of_their_mean_size": 25.0}}}, {"quantity": "heaped less flat, for the whole cluster (positive if flat is lower), in eV", "methods_and_checks": ["Slab DFT in our DFT code, on the lowest flat and heaped clusters that a search with learned potentials and DFT found. Each semilocal method relaxed those, and any hybrid's or VASP's values are single points. A positive binding is a gain. One that breaks or much stretches a bond of the slab counts as reacted, and is used only where no other was found, or where most clusters react. A cluster is heaped if an atom sits on top of others, or stands over 1.2 Å above one and clearly further from the slab, so an upright one counts. Any other is called flat, and can be tilted, puckered or even three-dimensional. Either may be a saddle. This method missed our own marks against measurements. In r²SCAN+rVV10, dimers' binding on metals had a median error of 47% (0.09 eV; always guessing the measured median gives 34%), too strong in 6 of 14, with the right sign in 10 of 11 changes over 0.1 eV. Lone atoms' binding, nearly all on metals, had a median error of 26% (0.53 eV; always guessing the measured median gives 15%), too strong in 21 of 26, with the right sign in 48 of 62 changes over 0.1 eV. Whether the flat cluster of six is the lower gave the observed wetting in 50 of 59 pairs, and wrongly said 'wets' in 9 and 'does not wet' in 0, while guessing that metals alone are wetted gets 50. No nitride, silica or passivated face was among these. The search can miss a form's lowest cluster, and the slab, its mesh or a sheet's cell can be too small. A search of twice the effort from another seed, on 25 random pairs whose surface mostly stays intact, ended over 0.1 eV lower for 8 of 129 structures and as much higher for 1 (by at most 1.2 eV, or 11% of that one's binding against free atoms). It found 6 forms that the first hadn't, and missed 3. With a denser mesh (and a metal one layer thicker) or a wider sheet, the binding per atom of 12 clusters of four against free atoms moved by at most 0.09 eV (2%). Heaped less flat moved by at most 0.11 eV (10% of its mean size), but for one case whose new search missed the lowest heap, by 2.0 eV."], "members": [{"member": "4 atoms", "r²SCAN+rVV10": 0.63, "RPBE": 0.37, "PBEsol": 0.51}, {"member": "5 atoms", "note": "Its own record lists doubts.", "r²SCAN+rVV10": 0.64, "PBEsol": 0.48}, {"member": "6 atoms", "note": "Its own record lists doubts.", "r²SCAN+rVV10": 0.61, "PBEsol": 0.45}], "agreement": {"margin": 0.05, "all methods": {"on_each_member's_sign": {"agree": 3, "disagree": 0}, "on_each_pair's_order": {"agree": 0, "disagree": 0, "too_close_to_tell": 3}}, "PBEsol against r²SCAN+rVV10": {"on_each_member's_sign": {"agree": 3, "disagree": 0}, "on_each_pair's_order": {"agree": 0, "disagree": 0, "too_close_to_tell": 3}, "mean_difference": -0.147, "mean_absolute_difference_as_percent_of_the_mean_size": 23.4, "mean_absolute_difference_in_changes_between_members_as_percent_of_their_mean_size": null}}}]}